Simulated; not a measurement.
{"property": "binding of a point defect to a dislocation", "host": "W", "host_structure": "bcc", "dislocation": "⟨100⟩ edge dislocation", "burgers_vector": "⟨100⟩, 3.15 Å long", "line": "⟨011⟩", "glide_plane": "{011}", "defect": "Pt in place of W", "series": ["Substitutes for W, and its vacancy, at the ⟨100⟩ edge dislocation in W, by defect", "Pt in place of W at the dislocations of W, by dislocation", "Substitutional Pt at the ⟨100⟩ edge dislocation in bcc elements, by host"], "definition": "The defect's energy in the perfect crystal less that at its best place found at the core, each over the same cell without it, so that a positive value means attraction. The defect is defined by the atoms added and removed, and may take any shape.", "cell": "A periodic cell of 588 atoms, 8.9 Å long along the line, has two straight dislocations of opposite sign. Each lies 20 Å from the nearest other, and the cell was strained to cancel its mean normal stresses across the line, which leaves shear stresses of up to 0.7 GPa. One dislocation takes the defect.", "method": "Plane-wave PAW DFT in our DFT code, at 0 K, with no vibrations or spin–orbit coupling. Every run has a cutoff of 330 eV (the middle of its fade, and below the program's default for many elements), with our DFT code's larger frozen core for W, and Gaussian smearing of 0.25 eV. PBEsol relaxed the structures, at its own lattice. The values in r²SCAN and RPBE are single points on those, scaled to each one's own volume. Each supercell's energy follows our DFT code's search for lower electronic states, magnetic ones included. The reference is a perfect supercell of 252 atoms with the same length along the line. Forces are under 0.02 eV/Å, with the atoms over 11 Å across the line from the defect held, on a 1×1×2 k-mesh that is shifted by a quarter step. Half-shifted meshes of 2×2×7 and 3×3×7 in the two cells, run from the same moments with no new search, change PBEsol's binding by -0.04 eV, which is added to each method's value. They also decide between places within 0.08 eV.", "search": "At the core the learned potential PET-MAD made 47 relaxations, from unlike sites and from random leaps. DFT relaxed 4 structures: the lowest of those and some sites picked for their strain or bonding. The perfect crystal was searched likewise, with 1 in DFT.", "known_errors": "This kind of calculation narrowly missed its check against measurements. r²SCAN gave 9 of 13 bindings within a factor of 1.5 (median error 18%), while H in Al, N in Fe, O in Ta and Ag in Al were 36 to 70% too weak. Differences between like cases had 13 of 16 signs right, but a median error of 53%, where 50% was allowed. That covers only the hosts Al, Fe, Ni, Cu, Ag, Ta and W. In a test with embedded-atom potentials, this cell bound a vacancy 3% more strongly in W and 0% more strongly in Fe than a cell over twice as wide. In 5 DFT repeats, a line at least half as long again changed the binding by 0.015 eV (3%) on average. In 11 random cases, a search twice as wide and from another seed changed none by over 0.03 eV (3%). On nine bindings in Al, Cu, Mo and W, eight of them in smaller cells, r²SCAN in VASP differed by 0.012 eV (2%) on average, and by at most 0.035 eV (9%). On 27 in Al, Nb and Ta it differed by 0.029 eV (4%) on average, and most for Fe, whose moments differed too: by 0.12 eV (14%) in Ta, and by 0.23 eV in Nb, where our DFT code found no binding. In 58 tests of r²SCAN, PBEsol and RPBE on small cells, these settings gave forces within 0.5% of those at 600 eV with the default cores.", "binding_energy_eV": {"PBEsol": 1.92, "r²SCAN": 2.03, "RPBE": 1.84}, "agreement": "All find attraction. They span 0.19 eV, or 10% of their mean size.", "by_place": {"about": "PBEsol's binding at each unlike place that it relaxed, on the relaxations' mesh, plus the finer meshes' change of the best place's binding. So the other rows can be 0.1 eV off.", "columns": ["x from the core's middle (Å)", "y", "the clean site's volume (% over the crystal's)", "nearest atoms", "binding (eV)"], "rows": [[0.8, -1.4, -5.7, "11 W at 2.58–3.07 Å", 1.92], [0.8, 1.5, 24.5, "5 W at 2.54–2.73 Å", 1.89], [-0.7, -1.1, 0.9, "9 W at 2.56–2.85 Å", 1.83], [16.0, -0.6, -0.1, "14 W at 2.75–3.15 Å", 0.01, "between the dislocations"]]}, "structures_in_PBEsol": {"about": "Of the main states. Atoms are given in Å from the guest, with z along the line, and at the core y normal to {011}. The crystal's nearest neighbours are 2.73 Å apart. A Löwdin charge depends on its basis, and suits only a comparison of the two places.", "clean_core": {"atoms_unlike_the_crystal's_by_common_neighbour_analysis_in_4.46_ang_of_line": {"other": 10}}, "at_the_core": {"ang_from_the_core's_middle": 1.6, "side": "the extra half-plane's (compressed)", "clean_site's_Voronoi_volume_percent_over_the_crystal's": -5.7, "nearest_atoms": "11 W at 2.58–3.07 Å", "ang_off_its_site": 0.07, "host_atoms_that_moved_over_0.3_bonds": 0, "Lowdin_charge_e": 0.43, "moment_added_to_the_cell_muB": 0.0, "atoms": ["Pt 0.00 0.00 0.00", "W 0.55 2.52 0.00", "W -1.53 -2.12 0.00", "W 1.51 -2.14 0.00", "W 1.33 0.20 -2.28", "W 1.33 0.20 2.28", "W -1.40 0.23 -2.25", "W -1.40 0.23 2.25", "W 2.73 0.31 0.00", "W -2.74 0.38 0.00", "W -0.01 -2.13 -2.21", "W -0.01 -2.13 2.21"]}, "in_the_perfect_crystal": {"nearest_atoms": "14 W at 2.77–3.12 Å", "ang_off_its_site": 0.01, "host_atoms_that_moved_over_0.3_bonds": 0, "Lowdin_charge_e": 0.41, "moment_added_to_the_cell_muB": 0.0, "atoms": ["Pt 0.00 0.00 0.00", "W -1.60 0.00 -2.26", "W 1.60 -2.26 0.01", "W -1.60 2.26 0.01", "W 1.60 0.00 -2.26", "W -1.60 -2.26 0.01", "W 1.60 2.27 0.01", "W -1.60 0.00 2.27", "W 1.60 0.00 2.27", "W 0.00 -2.20 -2.20", "W 0.00 2.20 -2.20", "W -3.11 0.00 0.01", "W 3.12 0.00 0.01", "W 0.00 -2.20 2.21", "W 0.00 2.20 2.21"]}}, "run_times": ["PBEsol relaxation of the host alone in the dipole's cell, with a search for lower electronic states, in our DFT code (588 atoms): 131 s on one H200.", "a search of a defect's sites and shapes, with the learned potential PET-MAD, 2 runs (252 to 588 atoms): 118 to 282 s each on 16 vCPUs (AMD EPYC, Intel Xeon).", "PBEsol relaxation of the defect in the dipole's cell, with a search for lower electronic states, in our DFT code, 4 runs (588 atoms): 114 to 130 s each on one H100.", "PBEsol single point of the host alone in the dipole's cell, on a finer mesh, in our DFT code (588 atoms): 66 s on one H200.", "PBEsol single point of the defect in the dipole's cell, on a finer mesh, in our DFT code, 2 runs (588 atoms): 69 to 70 s each on one H100.", "r²SCAN single point of the defect in the dipole's cell, with a search for lower electronic states, in our DFT code (588 atoms): 186 s on one H100.", "r²SCAN single point of the host alone in the dipole's cell, with a search for lower electronic states, in our DFT code (588 atoms): 182 s on one H200.", "RPBE single point of the defect in the dipole's cell, with a search for lower electronic states, in our DFT code (588 atoms): 103 s on one H100.", "RPBE single point of the host alone in the dipole's cell, with a search for lower electronic states, in our DFT code (588 atoms): 100 s on one H200.", "PBEsol relaxation of the host alone in the perfect supercell, with a search for lower electronic states, in our DFT code (252 atoms): 553 s on 16 vCPUs (AMD EPYC).", "PBEsol relaxation of the defect in the perfect supercell, with a search for lower electronic states, in our DFT code (252 atoms): 27 s on one H100.", "PBEsol single point of the host alone in the perfect supercell, on a finer mesh, in our DFT code (252 atoms): 38 s on one H200.", "PBEsol single point of the defect in the perfect supercell, on a finer mesh, in our DFT code (252 atoms): 27 s on one H100.", "r²SCAN single point of the defect in the perfect supercell, with a search for lower electronic states, in our DFT code (252 atoms): 37 s on one H100.", "r²SCAN single point of the host alone in the perfect supercell, with a search for lower electronic states, in our DFT code (252 atoms): 1,137 s on 16 vCPUs (AMD EPYC).", "RPBE single point of the defect in the perfect supercell, with a search for lower electronic states, in our DFT code (252 atoms): 24 s on one H100.", "RPBE single point of the host alone in the perfect supercell, with a search for lower electronic states, in our DFT code (252 atoms): 642 s on 16 vCPUs (AMD EPYC)."]}